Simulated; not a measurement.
{"reaction": "SiH(CH3)3 + HI → SiHI(CH3)2 + CH4", "what": "Protolysis in the gas: the I of HI takes the place of CH3 on Si, and that leaves with its H.", "about": "One reaction of two uncharged molecules in the gas. The first is a precursor for atomic layer or chemical vapour deposition, a fragment of one or the product of its earlier exchanges, and the other a co-reactant, etchant, by-product or radical that it may meet. Such reactions run where doses overlap, and are only analogues of those on a surface. The reaction was listed by rule, so the same pair may react faster in another way, and its molecules may never have been made. Each is taken as a monomer, though some, such as BH3 and many of Al's, dimerise. Formulas show which atoms are joined, and no multiple bonds.", "method": {"program": "PySCF 2.15.1, in Gaussian basis sets with density fitting. Elements beyond Kr have scalar-relativistic core potentials, and lighter ones no relativity.", "search": "The learned potential OrbMol-v2 searched each molecule's shapes, conformers and spins. It sought the path from random guesses with the bonds half made, and by drawing the free molecules together, and followed each saddle down on both sides. Isomers of one complex are taken to interconvert freely.", "structures": "The lowest few forms of each molecule and the lowest path's saddles were relaxed in ωB97X-D3(BJ), in def2-TZVP with def2-SVP on C and H. So were that path's intermediates, and the reactants' complex and the deepest one where the potential binds them by over 34 kJ/mol, in one whole spin. That functional also gave the harmonic vibrations (by finite differences), the dipoles, the Mayer bond orders and the Hirshfeld charges, whose free atoms are spherical, spin-restricted Hartree–Fock ones.", "energies": "Single points on those structures in def2-TZVPD, with no counterpoise correction. ωB97M-V is the main method, and each molecule has the spin that is lowest in it. Open shells are unrestricted, and so is a singlet saddle, pair's complex or molecule with a partly filled d shell, where ωB97X-D3(BJ) finds that lower. Those states were tested for stability only in that functional, from which the others start. The d⁰ molecules of Cr, Ru and Os were tested too, unless a doubt says otherwise, but are taken as open shells only where all four functionals prefer that by 8 kJ/mol or more, since exact exchange favours it. Other singlet molecules are restricted and untested. r²SCAN has no exact exchange, and usually puts barriers too low. Spin–orbit coupling is left out, but for the levels of free O, OH and halogen atoms, which are from separate first-order PBE0 runs in our DFT code.", "CCSD(T)": "On restricted Hartree–Fock orbitals with a frozen core, in def2-TZVPP, plus MP2's change on going to def2-QZVPP. It isn't extrapolated to a complete basis. Transition metals' outer s and p shells, and the d shells of Ga to Br and In to I, are correlated in these valence bases with no counterpoise correction, which overbinds their saddles and complexes (by up to 26 kJ/mol, or 39%, in a few tests in MP2).", "thermal_terms": "Ideal gases at 1 bar, of rigid rotors with unscaled harmonic vibrations, each in one conformer. The entropy of modes under about 100 cm⁻¹ is damped by Grimme's formula. All the methods share these terms.", "rates": "Transition-state theory from the free reactants over each saddle, with Eckart's tunnelling. That is in series with their meeting, as hard spheres 5 Å across, and with the products' parting, by detailed balance with such a meeting (or for a single product, with its falling apart at kT/h). They're forward rates, in the limit of high pressure, with any complex in a steady state. An error of 10 kJ/mol changes one eightfold at 300 °C. The shared entropies' error can be tenfold too, and isn't in the spread."}, "known_errors": ["Against measurements on small molecules, ωB97M-V missed three of our five marks. Its reaction enthalpies are off by 7 kJ/mol on average (8%) in 27 cases with no transition metal, which passed, and by 20 (24%) in 14 with one, which missed. Its 16 rates of abstraction are off threefold on average, which passed. Its 12 other rates are off twentyfold, and their changes between like cases by 106%, which missed. The worst are its only two of transition metals: Ti(NMe2)4 with NH3 is ten million times too slow, for no known reason, and Fe(CO)4 with H2, which changes spin, 20,000 times too fast. Its 20 activation energies are off by 7 kJ/mol (42%), which missed. In that order CCSD(T), which lacks that Ti case, is off by 6%, 16%, elevenfold, eightfold and 21%. Four more cases have no calculated rate. Nearly all the rates are of silanes and germanes, and none is of Mo, W, Ru, Rh or Ir, nor of an exchange between centres, a silylation, an addition to an oxo or a transfer of O.", "In 47 random cases with a rate, most of them small, a separate search from other random starts gave one over ten times higher in 1 (2%), by 300,000 times, and over ten times lower in 2.", "DFT refines only the potential's lowest saddle for a stage, unless that fails. "], "molecules": {"SiH(CH3)3": {"spin": "singlet", "reacting_bonds": ["Si–C 1.87 Å, order 1.11"], "charges_e": ["Si +0.36"], "dipole_D": 0.64, "symmetry_number": 3}, "HI": {"spin": "singlet", "reacting_bonds": ["H–I 1.61 Å, order 0.99"], "dipole_D": 0.51, "symmetry_number": 1}, "SiHI(CH3)2": {"spin": "singlet", "reacting_bonds": ["Si–I 2.44 Å, order 1.09"], "charges_e": ["Si +0.33"], "dipole_D": 2.36, "symmetry_number": 1}, "CH4": {"spin": "singlet", "reacting_bonds": ["H–C 1.10 Å, order 1.00"], "dipole_D": 0.0, "symmetry_number": 12}}, "reaction_enthalpy_at_298_K_kJ_mol": {"ωB97M-V": -91.0, "PW6B95-D3(BJ)": -97.1, "PBE0-D3(BJ)": -96.0, "r²SCAN-D4": -94.9, "CCSD(T)": -93.4, "range": "6.1 kJ/mol, 6% of their mean size", "signs": "agree"}, "of_which_zero_point_kJ_mol": 10.0, "reaction_entropy_at_298_K_J_mol_K": 3.3, "ωB97M-V_reaction_free_energy_at_1_bar_kJ_mol": {"100 °C": -92.2, "200 °C": -92.3, "300 °C": -92.2, "400 °C": -91.9}, "paths": [{"whole_spin": "singlet", "tries": 128, "path": "The lowest found. A lower one may exist.", "stages": [{"imaginary_mode_cm-1": "258i", "enthalpy_over_the_free_reactants_at_298_K_kJ_mol": {"ωB97M-V": 135.2, "PW6B95-D3(BJ)": 129.2, "PBE0-D3(BJ)": 119.1, "r²SCAN-D4": 121.5, "CCSD(T)": 144.0, "range": "24.9 kJ/mol, 19% of their mean size", "signs": "agree"}, "of_which_zero_point_kJ_mol": 9.0, "entropy_at_298_K_J_mol_K": -136.5, "parting": ["Si–C 2.14 Å, order 0.60", "H–I 2.17 Å, order 0.40"], "forming": ["Si–I 3.28 Å, order 0.17", "H–C 1.23 Å, order 0.52"], "other_bonds_between_the_two": ["Si–H 1.85 Å, order 0.18"], "charge_on_the_first_reactants_atoms_e": 0.39, "structure_Å": "C 0.00 0.00 0.00; H -0.59 -0.51 0.78; H 0.10 1.06 0.29; H 0.97 -0.51 -0.07; Si 0.00 0.46 -2.09; H 1.31 1.14 -1.86; C 0.30 -1.02 -3.15; H 0.50 -1.91 -2.53; H -0.58 -1.25 -3.77; H 1.18 -0.83 -3.78; C -1.24 1.77 -2.53; H -0.71 2.61 -3.00; H -1.76 2.14 -1.63; H -2.01 1.37 -3.20; I -2.78 -1.19 -1.50; H -0.94 -0.36 -0.71"}]}], "rates": {"°C": [100, 200, 300, 400], "log10_rate_constant_cm3_per_molecule_and_s": {"ωB97M-V": [-32.5, -28.4, -25.7, -23.8], "PW6B95-D3(BJ)": [-31.7, -27.7, -25.1, -23.3], "PBE0-D3(BJ)": [-30.2, -26.6, -24.2, -22.5], "r²SCAN-D4": [-30.6, -26.9, -24.4, -22.7], "CCSD(T)": [-33.7, -29.4, -26.5, -24.5], "range": [3.5, 2.8, 2.3, 2.0]}, "ωB97M-V_log10_chance_per_collision": [-23.0, -18.9, -16.3, -14.4], "ωB97M-V_limited_at_300_°C_by": "a saddle", "ωB97M-V_tunnelling_factor_at_the_highest_saddle": [1.0, 1.0, 1.0, 1.0]}, "run_times": ["search over shapes, conformers and spins, with the learned potential OrbMol-v2, 4 runs (2 to 14 atoms): 7 to 17 s each on 4 vCPUs (AMD EPYC, Intel Xeon).", "ωB97X-D3(BJ) relaxations and vibrations, and single points in four functionals, in PySCF, 4 runs (2 to 14 atoms): 11 to 248 s each on 4 vCPUs (AMD EPYC).", "search for a reaction's path, with the learned potential OrbMol-v2, 2 runs (16 atoms): 315 to 387 s each on 16 vCPUs (AMD EPYC).", "ωB97X-D3(BJ) saddle search and vibrations, and single points in four functionals, in PySCF (16 atoms): 533 s on 8 vCPUs (AMD EPYC).", "CCSD(T) in a triple-zeta basis, and MP2 in that and a quadruple-zeta one, in PySCF (16 atoms): 1,214 s on 16 vCPUs (AMD EPYC).", "CCSD(T) in a triple-zeta basis, and MP2 in that and a quadruple-zeta one, in PySCF, 2 runs (11 to 14 atoms): 525 to 643 s each on 8 vCPUs (Intel Xeon).", "CCSD(T) in a triple-zeta basis, and MP2 in that and a quadruple-zeta one, in PySCF, 2 runs (2 to 5 atoms): 5 to 7 s each on 4 vCPUs (AMD EPYC)."]}